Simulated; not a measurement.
{"material": "amorphous Ge₃₉Si₁₅Se₄₆", "family": "chalcogenide glasses", "design": {"Ge": 39, "As": 0, "Sb": 0, "Si": 15, "Ga": 0, "chalcogens": {"Se": 100}}, "nominal_atomic_percent": {"Ge": 39, "Si": 15, "Se": 46.0}, "method": "One small cell of this glass, which a learned potential quenched from the melt. r²SCAN-D3 in the DFT code relaxed the atoms without spin, in a cell whose volume the potential had set, and HSE06 was run on the result. A gap lies between a cell's highest filled and lowest empty levels at Γ. The gap without tail states leaves about four orbitals per hundred atoms out of each band. The formation energy is from the elements' crystals, with no correction. The quench is many orders of magnitude faster than any real melt's, and the glass has no hydrogen or pores, so a deposited film may be denser or lighter. This composition may crystallise or unmix when it is really melted. In tests r²SCAN-D3 lowered the potential's resting cells by 20 to 75 meV/atom, so the potential's structures are approximate.", "check_against_measurements": "None of these values has been checked against measurements.", "atoms_in_the_cell": {"Ge": 31, "Se": 36, "Si": 12}, "shows_crystalline_order": false, "formation_energy_ev_per_atom": -0.142, "r2scan_gap_ev": 0.419, "r2scan_gap_without_tail_states_ev": 1.612, "hse06_gap_ev": 0.609, "hse06_gap_without_tail_states_ev": 1.98, "relaxation": {"converged": true, "steps": 14, "energy_change_ev": -1.911, "largest_force_left_ev_per_angstrom": 0.055}, "structure_from_the_learned_potential": {"cubic_cell_side_angstrom": 12.914, "positions_angstrom": {"Ge": [[0.736, 8.299, 9.638], [5.061, 11.062, 3.408], [5.408, 1.626, 9.885], [11.731, 7.593, 11.033], [3.057, 12.651, 3.323], [11.495, 6.828, 5.928], [10.903, 8.532, 1.865], [4.517, 9.921, 10.106], [9.207, 6.835, 5.025], [0.13, 5.244, 4.791], [12.595, 12.375, 7.269], [10.961, 3.603, 10.226], [2.849, 0.95, 1.189], [6.072, 7.953, 9.398], [5.671, 5.379, 10.445], [0.12, 8.692, 5.51], [8.748, 8.206, 2.978], [0.392, 2.969, 5.851], [6.891, 4.022, 7.174], [2.511, 9.015, 11.297], [12.739, 1.581, 3.694], [7.079, 8.421, 1.083], [1.911, 7.125, 4.647], [5.025, 9.868, 1.205], [3.108, 8.391, 0.725], [0.522, 9.921, 7.649], [4.498, 2.763, 1.34], [0.815, 2.397, 1.493], [12.662, 9.79, 3.259], [1.361, 8.04, 2.4], [6.622, 4.978, 3.458]], "Se": [[4.069, 9.029, 4.478], [12.069, 0.257, 9.528], [10.93, 11.237, 12.238], [6.356, 2.381, 2.916], [10.256, 6.147, 9.68], [10.434, 12.456, 6.115], [6.36, 6.192, 0.445], [1.035, 6.096, 8.629], [5.034, 4.684, 5.428], [3.282, 4.773, 2.001], [3.368, 5.633, 11.251], [12.165, 1.496, 12.791], [3.222, 1.473, 5.025], [8.616, 2.92, 9.888], [5.944, 10.999, 6.937], [10.596, 9.658, 8.759], [2.762, 10.94, 7.624], [12.888, 5.906, 12.339], [8.424, 12.213, 9.344], [11.955, 4.838, 2.68], [9.391, 3.981, 0.543], [10.382, 1.279, 3.197], [8.71, 4.534, 4.721], [8.514, 0.656, 0.047], [1.503, 11.127, 11.934], [5.293, 11.418, 12.098], [8.198, 8.847, 11.89], [4.779, 3.784, 8.684], [0.763, 12.136, 4.038], [7.724, 7.658, 6.765], [5.81, 3.091, 12.099], [4.229, 7.519, 7.807], [8.178, 10.34, 3.995], [3.025, 1.167, 10.409], [6.731, 1.636, 6.49], [11.375, 3.475, 7.602]], "Si": [[10.519, 11.611, 10.031], [11.79, 5.699, 7.993], [3.247, 12.587, 12.107], [5.271, 2.428, 4.984], [8.106, 2.7, 12.074], [9.286, 11.101, 7.519], [4.245, 9.493, 6.696], [10.206, 1.872, 0.999], [4.056, 6.225, 0.42], [10.391, 9.043, 12.49], [12.459, 6.732, 1.491], [7.798, 9.863, 6.207]]}}, "structure_relaxed_by_dft": {"cubic_cell_side_angstrom": 12.914, "positions_angstrom": {"Ge": [[0.661, 8.25, 9.654], [5.134, 11.371, 3.392], [5.312, 1.595, 9.66], [11.645, 7.643, 11.097], [2.973, 12.583, 3.015], [11.578, 6.774, 5.88], [10.942, 8.656, 1.933], [4.368, 9.503, 10.117], [9.298, 6.701, 4.886], [0.258, 5.146, 4.884], [0.128, 12.751, 7.305], [11.097, 3.134, 10.1], [2.605, 0.991, 0.97], [6.223, 7.839, 9.162], [5.234, 5.441, 10.229], [0.183, 8.683, 5.691], [8.731, 8.184, 2.917], [0.35, 2.77, 6.058], [6.664, 4.082, 7.1], [2.339, 8.915, 11.4], [12.642, 1.755, 3.66], [6.966, 8.435, 1.033], [1.982, 7.063, 4.825], [4.927, 9.965, 1.194], [3.092, 8.338, 0.778], [0.444, 10.064, 7.835], [4.496, 2.605, 1.252], [0.722, 2.836, 1.457], [12.815, 9.739, 3.426], [1.439, 7.991, 2.556], [6.756, 4.825, 3.314]], "Se": [[4.098, 9.356, 4.464], [12.154, 0.528, 9.616], [10.986, 11.351, 12.293], [6.368, 2.229, 2.872], [10.173, 6.26, 9.782], [10.946, 12.305, 6.06], [6.331, 6.275, 0.127], [0.917, 6.015, 8.714], [4.952, 4.602, 5.247], [3.528, 4.712, 2.05], [3.129, 5.533, 11.338], [11.988, 1.702, 0.015], [3.071, 1.468, 4.742], [8.561, 2.976, 10.014], [6.267, 10.784, 7.196], [10.814, 9.842, 8.868], [3.175, 10.665, 8.176], [12.62, 5.918, 12.439], [8.59, 12.351, 9.197], [11.907, 4.931, 2.785], [9.097, 4.009, 0.781], [10.27, 1.381, 3.367], [8.717, 4.419, 4.763], [8.435, 0.648, 0.16], [1.398, 11.089, 11.932], [5.159, 11.283, 11.906], [8.192, 8.994, 11.945], [4.522, 3.748, 8.591], [0.689, 12.115, 3.84], [8.129, 7.657, 6.81], [5.733, 2.997, 12.034], [4.491, 7.305, 7.478], [8.376, 10.305, 4.018], [2.983, 1.001, 10.149], [6.538, 1.61, 6.464], [11.127, 3.579, 7.516]], "Si": [[10.629, 11.822, 10.095], [11.628, 5.789, 8.049], [3.15, 12.548, 11.957], [5.144, 2.35, 4.864], [8.028, 2.688, 12.182], [9.589, 11.197, 7.449], [4.499, 9.453, 6.692], [10.08, 1.926, 1.189], [4.075, 6.193, 0.407], [10.38, 9.176, 12.542], [12.489, 6.807, 1.616], [8.104, 9.837, 6.227]]}}, "run_times": ["a learned potential's quench at 0.5 K/ps in LAMMPS, 4 melts to a run, 4 runs (400 atoms): 6,119 to 7,735 s each on 4 vCPUs (AMD EPYC).", "a learned potential's quench of 6 small cells in LAMMPS (80 atoms): 310 s on 4 vCPUs (AMD EPYC).", "r²SCAN-D3 relaxation, 6 runs (79 to 81 atoms): 76 to 370 s each on 16 vCPUs (AMD EPYC, Intel Xeon).", "r²SCAN-D3 single point, 6 runs (79 to 81 atoms): 8 to 23 s each on 16 vCPUs (AMD EPYC, Intel Xeon).", "HSE06 single point, 6 runs (79 to 81 atoms): 19 to 39 s each on 16 vCPUs (AMD EPYC, Intel Xeon)."]}